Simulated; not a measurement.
{"series": "Pairs of Be on a site of B with a defect on a site of N in zinc-blende BN, at the charge 0", "what_changes": "the partner", "about": "These values are gathered from the members' own records, and the series may have further members that aren't given here. A pair of members is compared in the methods that have both. The methods disagree on it if two put it in opposite orders, each by more than any stated margin, and it's otherwise too close to tell if one is within that margin. Signs are counted likewise. A percentage is null where the mean size is within the margin. Agreement between methods doesn't show that they're right.", "quantities": [{"quantity": "the relaxation volume, in Å³", "methods_and_checks": ["Plane-wave PAW DFT, from supercells' stresses, with each method on its own lattice. Against measurements, and as a share of their mean size, HSE06 missed the volumes of 12 dopants in Si, Ge, GaAs and diamond by 20% on average, the pressure shifts of 16 levels in Si, Ge, GaAs and InP by 19%, and the traceless dipoles of 6 defects in Si and diamond by 26%, with every clear sign right. Most of those levels' shifts are largely the band's own. No other host was checked, and so no oxide or nitride."], "members": [{"member": "C on a site of N", "HSE06": 4.9, "DD-r²SCAN": 5.0, "r²SCAN": 4.9}, {"member": "O on a site of N", "HSE06": 2.3, "DD-r²SCAN": 2.2, "r²SCAN": 2.3}, {"member": "S on a site of N", "HSE06": 11.1, "DD-r²SCAN": 11.2, "r²SCAN": 11.4}, {"member": "a vacancy of N", "HSE06": 0.4, "DD-r²SCAN": 0.5, "r²SCAN": 0.5}], "agreement": {"margin": 0.7, "all methods": {"on_each_member's_sign": {"agree": 3, "disagree": 0, "too_close_to_tell": 1}, "on_each_pair's_order": {"agree": 6, "disagree": 0}}, "DD-r²SCAN against HSE06": {"on_each_member's_sign": {"agree": 3, "disagree": 0, "too_close_to_tell": 1}, "on_each_pair's_order": {"agree": 6, "disagree": 0}, "mean_difference": 0.05, "mean_absolute_difference_as_percent_of_the_mean_size": 2.1, "mean_absolute_difference_in_changes_between_members_as_percent_of_their_mean_size": 1.7}, "r²SCAN against HSE06": {"on_each_member's_sign": {"agree": 3, "disagree": 0, "too_close_to_tell": 1}, "on_each_pair's_order": {"agree": 6, "disagree": 0}, "mean_difference": 0.1, "mean_absolute_difference_as_percent_of_the_mean_size": 2.1, "mean_absolute_difference_in_changes_between_members_as_percent_of_their_mean_size": 2.9}}}]}